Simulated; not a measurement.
{"property": "energy of a planar fault", "host": "GaSb", "host_structure": "zinc-blende", "fault": "antiphase boundary on (1 1 0)", "condition": "10×10²⁰ free electrons per cm³", "series": ["The antiphase boundary on (1 1 0) in zinc-blende GaSb, by free carriers"], "definition": "The energy is the excess over the perfect crystal, for each unit of the fault's area. The two elements change places across the boundary, so that as built like atoms bond, as many of each. The carriers have a uniform background of opposite charge in place of dopants, in the neutral crystal's lattice. The smearing weakens their binding, and a deep level can draw only on the carriers of this short cell.", "method": "r²SCAN, with plane waves and PAW, in a periodic cell of 56 atoms with no vacuum, and two boundaries in its 61 Å. Its structure was searched for in the unstrained neutral crystal. The learned potential PET-MAD relaxed 4 shaken starts, and 4 in cells doubled in the plane. r²SCAN relaxed the ideal structure, the potential's lowest and a shake of the best, with the atoms and the cell's third vector free. No atom was added or removed. The best was then shaken and relaxed again with the free carriers, so a quite different form that this favours would be missed. The plane waves faded out smoothly about a cutoff of 360 eV, with Gaussian smearing of 0.1 eV, and energies are taken to zero width. It was relaxed on 12×9×1 k-points, and its energy is on 23×17×2. The DFT code's search for lower electronic states ran on each final structure, and included magnetic ones. HSE06, PBEsol and LDA repeated it as single points on r²SCAN's structures, at 300, 300 and 300 eV. The structures were scaled by 0.997 for PBEsol and 0.986 for LDA, which brings the pure host to that functional's own volume. HSE06 took the coarser mesh, and its energies add r²SCAN's change from that to the finer one. There is no spin–orbit coupling, and no vibration or temperature. Neighbours are listed out to 3.24 Å, or to 1.22 times the nearest one's distance if that is more.", "known_errors": "Boundaries of this sort haven't been checked against measurements. Cells half as long again moved 14 faults' energies by 1.2 mJ/m² (0.5%) on average, and at most by 9 (2.5%). A search with about three times the starts changed none of 19 boundaries drawn at random. The effect of strain or of carriers hasn't been checked against measurements.", "fault_energy_mJ_per_m2": {"r2SCAN": 183, "HSE06": 198, "PBEsol": 160, "LDA": 163}, "agreement": "The methods agree on the sign. They span 38, or 22% of their mean size.", "at_the_fault_r2SCAN": {"energy_for_each_cell_of_the_plane_meV": 303.5, "area_of_that_cell_ang2": 26.59, "on_the_coarser_mesh_mJ_per_m2": 183, "expansion_along_the_normal_ang": 0.03, "nearest_inequivalent_atoms": [{"element": "Ga", "height_ang": -5.43, "neighbours_ang": "1 Sb at 2.651, 3 Sb at 2.656", "bader_charge_e": 0.34}, {"element": "Sb", "height_ang": -5.43, "neighbours_ang": "4 Ga at 2.657", "bader_charge_e": -0.4}, {"element": "Ga", "height_ang": -3.28, "neighbours_ang": "3 Sb at 2.656, 1 Sb at 2.666", "bader_charge_e": 0.34}, {"element": "Sb", "height_ang": -3.25, "neighbours_ang": "3 Ga at 2.654, 1 Ga at 2.666", "bader_charge_e": -0.41}, {"element": "Sb", "height_ang": -1.18, "neighbours_ang": "3 Ga at 2.669, 1 Sb at 2.858", "bader_charge_e": -0.3}, {"element": "Ga", "height_ang": -0.99, "neighbours_ang": "1 Ga at 2.436, 3 Sb at 2.669", "bader_charge_e": 0.25}]}, "perfect_crystal_r2SCAN": {"space_group": "F-43m (216)", "unstrained_cell_to_which_the_indices_refer": {"a_ang": 6.132, "b_ang": 6.132, "c_ang": 6.132, "alpha": 90.0, "beta": 90.0, "gamma": 90.0}, "bulk_modulus_at_fixed_shape_and_sites_GPa": 54, "unstrained_gap_eV": 0.42, "atoms": [{"element": "Ga", "neighbours_ang": "4 Sb at 2.655", "bader_charge_e": 0.34}, {"element": "Sb", "neighbours_ang": "4 Ga at 2.655", "bader_charge_e": -0.4}]}, "structure_r2SCAN": {"space_group": "Pnnm (58)", "cell_ang": [[4.336, 0.0, 0.0], [0.0, 6.132, 0.0], [0.0, 0.0, 60.769]], "atoms_ang": ["Ga 2.168 3.100 1.061", "Sb -0.001 4.634 1.057", "Ga -0.001 0.034 3.227", "Sb 2.168 1.568 3.229", "Ga 2.168 3.101 5.398", "Sb -0.001 4.635 5.394", "Ga -0.001 0.035 7.565", "Sb 2.168 1.571 7.567", "Ga 2.168 3.101 9.739", "Sb -0.001 4.634 9.733", "Ga -0.001 0.061 11.886", "Sb 2.168 1.593 11.919", "Ga 2.168 3.010 14.176", "Sb -0.001 4.556 13.991", "Sb -0.001 0.047 16.344", "Ga 2.168 1.593 16.158", "Sb 2.168 3.011 18.416", "Ga -0.001 4.542 18.448", "Sb -0.001 -0.031 20.602", "Ga 2.168 1.502 20.595", "Sb 2.168 3.032 22.768", "Ga -0.001 4.569 22.770", "Sb -0.001 -0.031 24.940", "Ga 2.168 1.503 24.936", "Sb 2.168 3.035 27.105", "Ga -0.001 4.570 27.108", "Sb -0.001 -0.031 29.277", "Ga 2.168 1.504 29.274", "Sb 2.168 3.036 31.442", "Ga -0.001 4.570 31.445", "Sb -0.001 -0.031 33.614", "Ga 2.168 1.503 33.611", "Sb 2.168 3.035 35.779", "Ga -0.001 4.569 35.783", "Sb -0.001 -0.034 37.951", "Ga 2.168 1.502 37.949", "Sb 2.168 3.035 40.117", "Ga -0.001 4.568 40.124", "Sb -0.001 -0.056 42.303", "Ga 2.168 1.476 42.271", "Sb 2.168 3.113 44.375", "Ga -0.001 4.660 44.561", "Ga -0.001 -0.056 46.543", "Sb 2.168 1.490 46.728", "Ga 2.168 3.127 48.833", "Sb -0.001 4.659 48.800", "Ga -0.001 0.035 50.980", "Sb 2.168 1.568 50.986", "Ga 2.168 3.101 53.154", "Sb -0.001 4.637 53.152", "Ga -0.001 0.034 55.321", "Sb 2.168 1.568 55.325", "Ga 2.168 3.100 57.492", "Sb -0.001 4.634 57.490", "Ga -0.001 0.033 59.658", "Sb 2.168 1.568 59.662"]}, "notes_on_the_results": {"doubts": ["In HSE06 the DFT code warned of excitonic_instability. That is a numerical caution on a cell with little or no gap, and not a finding."]}, "run_times": ["r²SCAN relaxation of the perfect crystal, in the DFT code (2 atoms): 9 s on 8 vCPUs (AMD EPYC).", "a search of a boundary's structures on the learned potential PET-MAD (56 atoms): 41 s on 16 vCPUs (AMD EPYC).", "r²SCAN relaxation of a fault, with single points of it and of the perfect crystal, in the DFT code (56 atoms): 1,504 s on 16 vCPUs (Intel Xeon).", "r²SCAN relaxation of a fault under its strain or carriers, with single points of it and of the perfect crystal, in the DFT code, in which at least one calculation stopped for want of memory (56 atoms): 2,097 s on 16 vCPUs (Intel Xeon).", "HSE06 single points on r²SCAN's structures, in the DFT code (56 atoms): 1,251 s on 32 vCPUs (AMD EPYC).", "PBEsol search for the perfect crystal's volume, in the DFT code (2 atoms): 5 s on 8 vCPUs (AMD EPYC).", "PBEsol single points on r²SCAN's structures, in the DFT code (56 atoms): 464 s on 32 vCPUs (Intel Xeon).", "LDA search for the perfect crystal's volume, in the DFT code (2 atoms): 4 s on 8 vCPUs (AMD EPYC).", "LDA single points on r²SCAN's structures, in the DFT code (56 atoms): 462 s on 32 vCPUs (AMD EPYC)."]}